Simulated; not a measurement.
{"series": "The size of an interstitial Na in crystals with a gap, at the charge +1", "what_changes": "the host", "about": "These values are gathered from the members' own records, and the series may have further members that aren't given here. A pair of members is compared in the methods that have both. The methods disagree on it if two put it in opposite orders, each by more than any stated margin, and it's otherwise too close to tell if one is within that margin. Signs are counted likewise. A percentage is null where the mean size is within the margin. Agreement between methods doesn't show that they're right.", "quantities": [{"quantity": "the relaxation volume with the Fermi level tied to the conduction band's edge, in Å³", "methods_and_checks": ["Plane-wave PAW DFT, from supercells' stresses, with each method on its own lattice. Against measurements, and as a share of their mean size, HSE06 missed the volumes of 12 dopants in Si, Ge, GaAs and diamond by 20% on average, the pressure shifts of 16 levels in Si, Ge, GaAs and InP by 19%, and the traceless dipoles of 6 defects in Si and diamond by 26%, with every clear sign right. Most of those levels' shifts are largely the band's own. No other host was checked, and so no oxide or nitride."], "members": [{"member": "silicon", "HSE06": 11.7, "DD-r²SCAN": 11.9, "r²SCAN": 12.1}, {"member": "α-quartz", "note": "This volume may depend on the supercell."}]}]}